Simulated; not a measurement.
{"formula": "Ac3AuO6", "space_group": "P2/m", "property": "effective masses", "method": {"name": "r²SCAN without spin–orbit coupling or phonons, as the bare bands' conductivity masses, averaged over each edge's carriers at 300 K", "program": "The DFT code and BoltzTraP2 26.3.1", "known_error": "We have no test on the edges of a gap that may lie between d levels, whose masses depend strongly on the functional."}, "notes": ["A carrier's mass is the harmonic mean over directions.", "The distance to the next band is the least at one k-point, among the states within 0.1 eV of the edge.", "Spin–orbit coupling on its heavy atoms can change the masses markedly.", "Coordinates of k are in the reciprocal axes of the conventional cell.", "The remaining notes are on the crystal's structure and ground state.", "In our tests on compounds of Rh, Ir, Pd, Pt or Au with oxygen or a halogen, the gap in r²SCAN was typically 30 to 50% narrower than HSE06's, which may itself be too wide."], "values": {"electron_mass_mₑ": 1.3, "electron_masses_by_direction_mₑ": {"along b": 0.7, "at 16° from a": 1.5, "at 16° from the normal to the ab plane": 5.1}, "electron_density_of_states_mass_mₑ": 1.6, "effective_density_of_conduction_states_at_300_K_per_cm3": 5.3e+19, "conduction_bottom_at": "zone-boundary point k = (0, 0.5, 0.5)", "distance_to_the_next_conduction_band_eV": 2.88, "hole_mass_mₑ": 2.2, "hole_masses_by_direction_mₑ": {"at 8° from c": 1.7, "along b": 1.8, "at 8° from the normal to the bc plane": 4.8}, "hole_density_of_states_mass_mₑ": 2.6, "effective_density_of_valence_states_at_300_K_per_cm3": 1.1e+20, "valence_top_at": "zone-boundary point k = (0.5, 0.5, −0.5)", "distance_to_the_next_valence_band_eV": 0.12}, "structure": {"cell": {"a": 4.155, "b": 5.884, "c": 7.173, "beta": 104.05}, "sites": [["Au", "1a", 0, 0, 0], ["Ac", "1c", 0, 0, 0.5], ["Ac", "2n", 0.3874, 0.5, 0.2218], ["O", "2l", 0.5, 0.2546, 0.5], ["O", "4o", 0.1337, 0.2459, 0.8375]], "relaxed_in": "r²SCAN", "starting_structure": "a guess, made by putting other elements into another crystal's structure, and relaxing or resizing it with learned potentials"}, "ground_state": {"method": "r²SCAN", "program": "dft", "energy_above_hull_meV_per_atom": 0, "magnetic_order": "none"}, "notes_on_the_results": {"notes": ["The remaining notes are on the crystal's structure and ground state.", "The crystal's relaxation began in space group P-1 with 10 atoms in the primitive cell, and ended within 0.03 Å of the higher symmetry of space group P2/m."]}, "run_times": {"this_property": ["r²SCAN single point with band energies, 5 runs (10 atoms, 60 k-points): from 10 s (bands at 152 k-points) to 25 s (bands at 320 k-points) on 16 vCPUs, summing to 83 s.", "BoltzTraP2, band interpolation and Boltzmann transport (10 atoms, 4 bands, 672 irreducible k-points): 11 s on 4 vCPUs (AMD EPYC).", "Together these used 23 vCPU-minutes."]}}